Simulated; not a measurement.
{"formula": "YAgGa3", "space_group": "I4mm", "property": "orbital make-up of the electronic states", "method": {"name": "r²SCAN, with Löwdin's projections of the states", "program": "our DFT code", "known_error": "In our tests on 61 crystals, our DFT code and VASP agreed within 0.05 eV on a centre and 1 point on a share nine times in ten, but another choice of orbitals often changes a share by 10 to 60% of itself, and typically moves a centre by 0.1 eV, or by 0.3 for an early metal's d and 0.7 for a metal's p."}, "notes": ["Our DFT code projects the states on free atoms' orbitals, made orthogonal by Löwdin's method, and our own script averages over energy, so counts and shares are approximate.", "A shell's centre is the mean energy of the middle 80% of its filled states, over all its element's atoms, and its marks are the means around their 10% and 90% points. Its count includes its share of the bonds, so a formally empty shell has one too.", "Energies are from the Fermi level, and states are counted down to −12 eV, or −17 for Y 4d, Ga 4s and Ga 4p. A shell may have gaps between its marks, so its centre is a mean and needn't be a level. Weight in a distant band can pull a mark far out, and the centre too.", "Densities of states are of both spins, and are converged to about 5%, except beside narrow peaks and in dips. Those at the Fermi level are averaged over about 0.1 eV, so beside a steep edge they take in its tail.", "The rest of the states lies in shells that aren't named, such as most elements' outer s, or in no orbital, as between the atoms. Most metals' empty p shells aren't projected on, so their neighbours' counts and shares take in part of that weight.", "The d shell of Y is wide enough to take in part of the neighbours' states, so its weight in the filled states and at the Fermi level can be too high."], "structure": {"cell": {"a": 4.124, "c": 11.28}, "sites": [["Y", "2a", 0, 0, 0], ["Ag", "2a", 0, 0, 0.3694], ["Ga", "2a", 0, 0, 0.5891], ["Ga", "4b", 0, 0.5, 0.2308]], "relaxed_in": "r²SCAN", "starting_structure": "a guess, made by putting other elements into a structure that a learned potential had relaxed, and scaling its cell"}, "values": {"filled_shells": {"Y 4d": {"electrons_per_atom": 2.1, "centre_eV": -2.52, "lower_mark_eV": -7.0, "upper_mark_eV": -0.5}, "Ag 4d": {"electrons_per_atom": 9.7, "centre_eV": -5.93, "lower_mark_eV": -6.8, "upper_mark_eV": -4.8}, "Ga 4s": {"electrons_per_atom": 1.1, "centre_eV": -6.96, "lower_mark_eV": -10.4, "upper_mark_eV": -2.3}, "Ga 4p": {"electrons_per_atom": 2.3, "centre_eV": -3.7, "lower_mark_eV": -8.4, "upper_mark_eV": -0.9}}, "states_at_the_fermi_level_per_eV_per_atom": 0.15, "mean_states_per_eV_per_atom_in_ranges_from_the_fermi_level": {"−1.5 to 0 eV": 0.33, "−0.3 to 0 eV": 0.18, "0 to 0.3 eV": 0.17, "0 to 1.5 eV": 0.36}, "shares_at_the_fermi_level_percent": {"Ga 4p": 45, "Y 4d": 39, "Ga 4s": 7, "Ag 4d": 4, "the rest": 6}, "states_at_the_fermi_level_per_eV_per_atom_of_its_element": {"Y 4d": 0.3, "Ag 4d": 0.027, "Ga 4s": 0.017, "Ga 4p": 0.11}}, "ground_state": {"method": "r²SCAN", "program": "our DFT code", "energy_above_hull_meV_per_atom": 42, "magnetic_order": "none"}, "notes_on_the_results": {"notes": ["Within 1.5 eV of the Fermi level the density of states, per eV and atom and averaged over about 0.1 eV, is highest (0.73) at the upper end of that range. Within 1.5 eV of the Fermi level it is lowest (0.15) at the Fermi level.", "The remaining notes are on the crystal's structure and ground state.", "The crystal lies 42 meV per atom above another structure of this formula, one built by analogy with a form of SmAgGa₃, in space group I-4m2."]}, "run_times": {"this_property": ["Our DFT code, r²SCAN single point with density of states (5 atoms, 9×9×9 k-mesh, 17×17×17 k-mesh for the density of states): 2.3 min on 4 vCPUs (Intel Xeon)."]}}